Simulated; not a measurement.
{"material": "Im-3m Na(110) on P2₁/m V₂O₅(001)", "family": "metals on semiconductors and insulators", "design": {"substrate": "V2O5", "film": "Na", "fit": 1}, "method": "One abrupt interface between two stoichiometric slabs in vacuum, at 0 K, with the film strained to the substrate. Indices are on the axes of each space group's standard setting. Each crystal was relaxed beforehand in r²SCAN+rVV10 in VASP. The learned potential PET-MAD ranked its faces and endings, and with D3 chose the arrangement, and but for magnetic metals and some other magnets set the film's thinning and inner displacements and each slab's far face, which DFT holds as they are. r²SCAN+rVV10 in our DFT code (PAW, 480 eV, dipole correction) relaxed up to 6 Å on each side of the interface, and the same atoms of each slab alone, for up to three pairs of endings. The values are those of the pair with the highest work of separation less the cost of its two cuts, which is the potential's less what the bare slabs gain in DFT. Band edges are those of the unstrained bulk crystals in HSE06, plus any spin–orbit shift from r²SCAN in VASP, lined up by the atoms' potentials in each slab's middle, and followed to the interface along any field there.", "check_against_measurements": {"summary": "The barriers were compared with published measurements on 249 pairs, whatever face was measured and with a pair's two barriers related by its measured gap, and were 0.45 eV off for electrons and 0.53 for holes (root mean square), with the largest misses on wide gaps. Their differences between two substrates under one metal beat predicting none, though for electrons only narrowly without the gaps of over 5 eV, but those between two metals on one substrate didn't: they were 0.44 eV off against 0.38, though 70% of those measured at 0.2 eV or more had the right sign. The works were compared with those of 62 pairs, mostly from liquid drops on ceramics or glass and then raised by 28% (the median by which the solid metals' calculated surface energies exceed their liquids' measured surface tensions), and were 0.76 J/m² too high on average, most of all on nitrides, SiC and diamond, and their differences were worse than predicting none (1.04 against 0.54 J/m²). The dipole is unchecked. Where two metals' barriers were calculated to differ by 0.65 eV or more, the measured difference was typically a third of that, so a ranking of metals is the calculation's, and may not hold in real contacts. The 25 electron barriers that were calculated at 0.6 eV or less, with 1.5 eV or more for holes, were 0.5 eV too low on average. About a fifth of the library was added after this comparison: most of its magnets, ordered alloys and semimetals, every crystal of over 24 atoms, and those with Pr, Nd or a noble gas. Eleven electron barriers with those metals, seven of them Cr's, were then 0.77 eV off, or 0.43 without Cr on BN, which was 2.2 eV too low. Three more were stopped unfinished.", "properties": {"electron barrier": {"bar": "missed, with an error in a change of substrate of 0.63 eV, against a bar of 0.40 and 1.31 for predicting no change", "least_change_taken_as_resolved": "0.65 eV"}, "hole barrier": {"bar": "missed, with an error in a change of substrate of 0.80 eV, against a bar of 0.40 and 1.71 for predicting no change", "least_change_taken_as_resolved": "0.8 eV"}}, "failed": {"a barrier's change between two metals on one substrate": "an error of 0.44 eV, against a bar of 0.40 and 0.38 for predicting no change", "work of separation": "an error in a change of 1.04 J/m², against a bar of 0.45 and 0.54 for predicting no change"}}, "known_limit": "Against measurements of liquid metals on crystals with a gap, this method's works of separation did worse than predicting no change. They are those of ideal, clean faces, and can be many times the measured ones, above all on diamond, SiC and nitrides.", "warnings": ["Nothing tests how far the two crystals would react in time, or whether this interface could be grown. Other faces, endings or oxygen contents can give very different values."], "caution": "Some of these results are doubtful; see the notes after them.", "substrate": {"formula": "V2O5", "space_group": "P2_1/m", "lattice_lengths_A": [6.248, 3.549, 6.996], "face": "(001)", "cells_in_the_ending": 1, "outer_planes_before_relaxing": "O, VO at 1.5 Å, O₂ at 2.2 Å, V at 2.8 Å", "on_the_relaxed_bare_face": "each element's outermost atom lies at a depth of 0.0 Å for O and 1.5 Å for V", "hse06_gap_eV": 2.83, "r2scan_rvv10_gap_without_spin_orbit_coupling_eV": 1.75, "spin_orbit_coupling_included": false, "bare_ionisation_energy_eV": 9.77, "bare_electron_affinity_eV": 6.94}, "film": {"formula": "Na", "space_group": "Im-3m", "lattice_lengths_A": [4.183, 4.183, 4.183], "face": "(110)", "cells_in_the_ending": 1, "outer_planes_before_relaxing": "Na, Na at 3.0 Å", "note": "The lattice lengths are the unstrained crystal's, and the bare levels the strained film's.", "bare_work_function_eV": 2.85}, "fit": "5 cells of Na(110) on 3 of V₂O₅(001), with [1-1-3] along [1-10], in 66.5 Å² and 146 atoms; the film is strained by +3.9% and +3.5% in the plane and −2.7% along its normal", "values": {"electron_barrier_eV": 0.27, "hole_barrier_eV": 2.56, "work_of_separation_J_per_m2": 3.01, "shortest_distance_across_A": 2.28, "interface_dipole_eV": -4.35}, "standard_errors": {"electron_barrier_eV": 0.2, "hole_barrier_eV": 0.2, "interface_dipole_eV": 0.2}, "definitions": {"electron_barrier_eV": "The substrate's conduction edge less the Fermi level.", "hole_barrier_eV": "The Fermi level less the substrate's valence edge.", "work_of_separation_J_per_m2": "The energy to part the interface into two relaxed slabs, with the film still strained.", "shortest_distance_across_A": "The shortest distance between an atom of the substrate and one of the film.", "interface_dipole_eV": "How far joining raises the film's levels against the substrate's, from where a common vacuum level puts them.", "standard_errors": "Rough allowances for tied endings, a field in a slab, charge in r²SCAN's bands or a semimetal's gap on the k-mesh. They aren't statistical, and leave out the method's own error."}, "search": ["the learned potential PET-MAD, with D3's dispersion, relaxed 32 placings, and has a work of separation of 3.19 J/m² for this one", "V₂O₅ ends, before relaxing and in one cell of its face, in O, VO at 1.5 Å, O₂ at 2.2 Å, V at 2.8 Å"], "other_endings": [], "bonding": "shortest distance across 2.28 Å (Na–O, the film's atom first); contacts within 1.17 times their covalent radii and 0.7 Å of both atoms' shortest: Na–O 52.6 per nm² at 2.28–2.71 Å, Na–V 21.0 per nm² at 2.80–2.99 Å", "structure": {"cell_A": [[3.549, 6.248, 0.0], [-7.098, 6.248, 0.0], [0.0, 0.0, 43.2]], "symbols": "O O V O O V O O V O O V O O O O V O O V O O V O O V O O O O V O O V O O V O O V O O O O V O O V O O V O O V O O O O V O O V O O V O O V O O O O V O O V O O V O O V O O O O V O O V O O V O O V O O O O V O O V O O V O O V O O O O V O O V O O V O O V O O Na Na Na Na Na Na Na Na Na Na Na Na Na Na Na Na Na Na Na Na", "substrate_atoms": 126, "positions_from_the_learned_potential_A": [[-0.88, 8.13, 7.15], [-4.44, 5.88, 8.54], [-0.89, 7.73, 8.66], [-2.66, 7.76, 9.27], [-0.89, 9.63, 9.4], [-4.44, 4.91, 9.96], [-2.66, 11.46, 10.42], [-0.89, 7.07, 10.9], [-2.67, 7.38, 11.34], [-2.66, 8.91, 11.87], [-4.44, 4.53, 12.04], [-2.66, 10.82, 12.65], [-2.66, 6.4, 12.78], [-0.89, 8.2, 14.15], [-2.66, 10.4, 14.16], [-4.44, 5.95, 15.53], [-0.89, 7.8, 15.67], [-2.66, 7.81, 16.27], [-0.89, 9.67, 16.43], [-4.44, 4.97, 16.96], [-2.66, 11.54, 17.43], [-0.89, 7.1, 17.87], [-2.66, 7.41, 18.34], [-2.66, 8.96, 18.87], [-4.44, 4.58, 19.03], [-2.66, 10.83, 19.63], [-2.66, 6.44, 19.77], [-0.89, 8.24, 21.14], [-2.66, 10.43, 21.15], [-4.45, 5.98, 22.61], [-0.87, 7.91, 22.66], [-2.66, 7.8, 23.29], [-0.88, 9.69, 23.45], [-4.44, 5.0, 23.95], [-2.67, 11.54, 24.52], [-0.86, 7.11, 25.0], [-2.65, 7.36, 25.22], [-2.62, 8.96, 25.86], [-4.42, 4.62, 26.09], [-2.66, 10.74, 26.49], [-2.67, 6.52, 26.91], [-2.59, 10.27, 28.17], [-4.43, 8.13, 7.15], [2.66, 5.88, 8.54], [-4.43, 7.73, 8.66], [-6.21, 7.76, 9.27], [-4.44, 9.63, 9.4], [2.66, 4.91, 9.96], [0.88, 5.21, 10.42], [-4.44, 7.07, 10.9], [-6.21, 7.38, 11.34], [0.89, 2.66, 11.87], [-4.44, 10.78, 12.04], [0.88, 4.57, 12.65], [-6.21, 6.4, 12.78], [-4.44, 8.2, 14.15], [0.89, 4.15, 14.16], [2.66, 5.95, 15.53], [-4.44, 7.8, 15.67], [-6.21, 7.81, 16.27], [-4.44, 9.67, 16.43], [2.66, 4.97, 16.96], [0.89, 5.29, 17.43], [-4.44, 7.1, 17.87], [-6.21, 7.41, 18.34], [0.89, 2.71, 18.87], [-4.44, 10.83, 19.03], [0.89, 4.58, 19.63], [-6.21, 6.44, 19.77], [-4.44, 8.24, 21.14], [0.89, 4.18, 21.15], [2.66, 5.95, 22.53], [-4.45, 7.93, 22.66], [0.88, 1.55, 23.29], [-4.43, 9.7, 23.47], [2.66, 5.04, 23.9], [0.9, 5.26, 24.53], [-4.45, 7.17, 25.04], [-6.23, 7.32, 25.28], [0.82, 2.69, 25.9], [-4.44, 10.79, 26.21], [0.88, 4.48, 26.49], [-6.23, 6.48, 26.93], [0.82, 4.07, 28.18], [-0.88, 1.88, 7.15], [-0.89, 5.88, 8.54], [-0.89, 1.48, 8.66], [0.89, 7.76, 9.27], [-0.89, 3.38, 9.4], [-0.89, 4.91, 9.96], [-2.66, 5.21, 10.42], [-0.89, 0.82, 10.9], [0.88, 7.38, 11.34], [-2.66, 2.66, 11.87], [-0.89, 4.53, 12.04], [-2.66, 4.57, 12.65], [0.89, 6.4, 12.78], [-0.89, 1.95, 14.15], [-2.66, 4.15, 14.16], [-0.89, 5.95, 15.53], [-0.89, 1.55, 15.67], [0.89, 7.81, 16.27], [-0.89, 3.43, 16.43], [-0.89, 4.97, 16.96], [-2.66, 5.29, 17.43], [-0.89, 0.85, 17.87], [0.89, 7.41, 18.34], [-2.66, 2.71, 18.87], [-0.89, 4.58, 19.03], [-2.66, 4.58, 19.63], [0.89, 6.44, 19.77], [-0.89, 1.99, 21.14], [-2.66, 4.18, 21.15], [-0.87, 5.97, 22.58], [-0.89, 1.67, 22.66], [0.89, 7.8, 23.29], [-0.9, 3.45, 23.47], [-0.88, 5.01, 23.94], [-2.66, 5.32, 24.51], [2.65, 7.04, 24.95], [0.9, 7.36, 25.31], [-2.64, 2.71, 25.93], [-0.9, 4.64, 26.11], [-2.66, 4.59, 26.51], [0.92, 6.49, 26.93], [-2.68, 4.19, 28.2], [-2.66, 4.57, 36.05], [-0.89, 5.82, 33.17], [-2.59, 4.25, 30.46], [-0.87, 5.79, 28.27], [-6.21, 5.82, 36.05], [-4.44, 7.07, 33.17], [-4.5, 5.79, 28.39], [-4.42, 8.52, 27.22], [0.89, 7.07, 36.05], [-0.89, 2.07, 33.17], [0.83, 7.12, 30.81], [-0.92, 2.32, 27.43], [-2.66, 8.32, 36.05], [-0.89, 9.57, 33.17], [-2.61, 9.03, 30.15], [-0.86, 8.62, 27.36], [0.89, 3.33, 36.05], [-4.44, 10.82, 33.17], [0.83, 3.11, 30.26], [2.7, 5.63, 28.39]], "relaxed_positions_A": [[-0.88, 8.13, 7.15], [-4.44, 5.88, 8.54], [-0.89, 7.73, 8.66], [-2.66, 7.76, 9.27], [-0.89, 9.63, 9.4], [-4.44, 4.91, 9.96], [-2.66, 11.46, 10.42], [-0.89, 7.07, 10.9], [-2.67, 7.38, 11.34], [-2.66, 8.91, 11.87], [-4.44, 4.53, 12.04], [-2.66, 10.82, 12.65], [-2.66, 6.4, 12.78], [-0.89, 8.2, 14.15], [-2.66, 10.4, 14.16], [-4.44, 5.95, 15.53], [-0.89, 7.8, 15.67], [-2.66, 7.81, 16.27], [-0.89, 9.67, 16.43], [-4.44, 4.97, 16.96], [-2.66, 11.54, 17.43], [-0.89, 7.1, 17.87], [-2.66, 7.41, 18.34], [-2.66, 8.96, 18.87], [-4.44, 4.58, 19.03], [-2.66, 10.83, 19.63], [-2.66, 6.44, 19.77], [-0.89, 8.24, 21.14], [-2.66, 10.43, 21.15], [-4.44, 5.98, 22.6], [-0.88, 7.9, 22.66], [-2.66, 7.8, 23.3], [-0.88, 9.7, 23.43], [-4.43, 5.0, 23.95], [-2.66, 11.53, 24.53], [-0.86, 7.11, 24.99], [-2.65, 7.36, 25.23], [-2.63, 8.94, 25.89], [-4.43, 4.61, 26.1], [-2.66, 10.74, 26.5], [-2.67, 6.5, 26.9], [-2.63, 10.3, 28.19], [-4.43, 8.13, 7.15], [2.66, 5.88, 8.54], [-4.43, 7.73, 8.66], [-6.21, 7.76, 9.27], [-4.44, 9.63, 9.4], [2.66, 4.91, 9.96], [0.88, 5.21, 10.42], [-4.44, 7.07, 10.9], [-6.21, 7.38, 11.34], [0.89, 2.66, 11.87], [-4.44, 10.78, 12.04], [0.88, 4.57, 12.65], [-6.21, 6.4, 12.78], [-4.44, 8.2, 14.15], [0.89, 4.15, 14.16], [2.66, 5.95, 15.53], [-4.44, 7.8, 15.67], [-6.21, 7.81, 16.27], [-4.44, 9.67, 16.43], [2.66, 4.97, 16.96], [0.89, 5.29, 17.43], [-4.44, 7.1, 17.87], [-6.21, 7.41, 18.34], [0.89, 2.71, 18.87], [-4.44, 10.83, 19.03], [0.89, 4.58, 19.63], [-6.21, 6.44, 19.77], [-4.44, 8.24, 21.14], [0.89, 4.18, 21.15], [2.66, 5.96, 22.56], [-4.44, 7.92, 22.66], [0.88, 1.55, 23.3], [-4.43, 9.7, 23.43], [2.66, 5.02, 23.93], [0.89, 5.26, 24.53], [-4.45, 7.17, 25.01], [-6.22, 7.33, 25.27], [0.84, 2.68, 25.91], [-4.44, 10.8, 26.15], [0.88, 4.49, 26.5], [-6.22, 6.47, 26.91], [0.86, 4.06, 28.19], [-0.88, 1.88, 7.15], [-0.89, 5.88, 8.54], [-0.89, 1.48, 8.66], [0.89, 7.76, 9.27], [-0.89, 3.38, 9.4], [-0.89, 4.91, 9.96], [-2.66, 5.21, 10.42], [-0.89, 0.82, 10.9], [0.88, 7.38, 11.34], [-2.66, 2.66, 11.87], [-0.89, 4.53, 12.04], [-2.66, 4.57, 12.65], [0.89, 6.4, 12.78], [-0.89, 1.95, 14.15], [-2.66, 4.15, 14.16], [-0.89, 5.95, 15.53], [-0.89, 1.55, 15.67], [0.89, 7.81, 16.27], [-0.89, 3.43, 16.43], [-0.89, 4.97, 16.96], [-2.66, 5.29, 17.43], [-0.89, 0.85, 17.87], [0.89, 7.41, 18.34], [-2.66, 2.71, 18.87], [-0.89, 4.58, 19.03], [-2.66, 4.58, 19.63], [0.89, 6.44, 19.77], [-0.89, 1.99, 21.14], [-2.66, 4.18, 21.15], [-0.88, 5.97, 22.59], [-0.89, 1.66, 22.66], [0.89, 7.8, 23.3], [-0.9, 3.45, 23.44], [-0.88, 5.01, 23.95], [-2.66, 5.3, 24.53], [2.65, 7.08, 24.94], [0.89, 7.36, 25.3], [-2.65, 2.69, 25.95], [-0.9, 4.62, 26.12], [-2.67, 4.57, 26.53], [0.92, 6.46, 26.9], [-2.67, 4.17, 28.21], [-2.66, 4.52, 36.19], [-0.88, 5.77, 33.32], [-2.57, 4.2, 30.48], [-0.86, 5.8, 28.29], [-6.2, 5.77, 36.19], [-4.43, 7.02, 33.32], [-4.5, 5.78, 28.4], [-4.43, 8.53, 27.27], [0.89, 7.02, 36.19], [-0.88, 2.02, 33.32], [0.8, 7.09, 30.9], [-0.91, 2.33, 27.44], [-2.66, 8.27, 36.19], [-0.88, 9.51, 33.32], [-2.6, 9.28, 30.24], [-0.87, 8.62, 27.4], [0.89, 3.27, 36.19], [-4.43, 10.76, 33.32], [0.83, 3.22, 30.31], [2.69, 5.67, 28.4]], "largest_force_eV_per_A": 0.038}, "notes_on_the_results": {"warnings": ["The Fermi level has reached r²SCAN's own conduction band, whose carriers hold it back, so the barriers are less sure. The edges are read just behind the relaxed atoms.", "The joined cell has rearranged, moving an atom of Na in Na by 2.7 Å, and another search could end elsewhere."]}, "run_times": ["structure search with the learned potential PET-MAD and D3 (146 atoms): 486 s on 16 vCPUs (AMD EPYC).", "r²SCAN+rVV10 potentials and edges of a bulk crystal in our DFT code (14 atoms): 6 s on 16 vCPUs (AMD EPYC).", "HSE06 band edges of a bulk crystal in our DFT code (14 atoms): 11 s on 16 vCPUs (AMD EPYC).", "r²SCAN+rVV10 relaxation of a slab in our DFT code, 2 runs (126 to 146 atoms): 52 to 230 s each on 16 vCPUs (AMD EPYC, Intel Xeon).", "r²SCAN+rVV10 single point of a slab in our DFT code, 2 runs (126 to 146 atoms): 173 to 373 s each on 16 vCPUs (Intel Xeon).", "r²SCAN+rVV10 relaxation of a slab in our DFT code (20 atoms): 21 s on 16 vCPUs (AMD EPYC).", "r²SCAN+rVV10 single point of a slab in our DFT code (20 atoms): 57 s on 16 vCPUs (Intel Xeon)."]}